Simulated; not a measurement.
{"property": "how strain changes a point defect's energies", "host": "crystalline InGaZnO4 with Ga and Zn ordered", "formula": "InGaZnO4", "defect": "Sn on a site of In", "symbol": "Sn_In", "method": "Plane-wave PAW DFT, in a supercell of 168 sites with one k-point away from Γ, Gaussian smearing of 0.01 eV and no symmetry, at 0 K and without vibrations, dispersion or spin–orbit coupling. Each charge starts from its own lowest site, structure and spin, which a search of many sites, rebonded shapes and random moves had found in r²SCAN and HSE06, without strain and with an older build. HSE06 relaxed the atoms to 0.005 eV/Å without strain, and to 0.01 at each strain of the series. DD-r²SCAN and r²SCAN each moved the atoms again, without strain. Each method has its own lattice and elastic constants, and its cutoff's middle is 510 eV in HSE06, 570 eV in DD-r²SCAN and 570 eV in r²SCAN. DD-r²SCAN is a dielectric-dependent global hybrid on r²SCAN, whose 24.7% of exact exchange is the inverse of r²SCAN's optical permittivity. Each relaxed cell was searched for lower electronic states. A strained one starts from the unstrained structure and magnetic order, so another form may come lower under strain. Dipoles come from the stress less the perfect supercell's, averaged over the defect's own symmetry. Charged formation energies have Kumagai and Oba's correction, with r²SCAN's static permittivity and its slope in the strain. Their dipoles take the band edge's own slope, in place of the program's estimated offset.", "known_error": "Against measurements, and as a share of their mean size, HSE06 missed the volumes of 12 dopants in Si, Ge, GaAs and diamond by 20% on average, the pressure shifts of 16 levels in Si, Ge, GaAs and InP by 19%, and the traceless dipoles of 6 defects in Si and diamond by 26%, with every clear sign right. Most of those levels' shifts are largely the band's own. No other host was checked, and so no oxide or nitride.", "definitions": "Strain and stress are positive in tension. The conventional cell's a lies along x and its b in the plane of x and y, and tensors are listed as xx, yy, zz, yz, xz and xy. The elastic dipole is minus the formation energy's slope in the strain, with the atoms' chemical potentials fixed. The relaxation volume is that energy's slope in the pressure, where 1 Å³ is 6.24 meV/GPa. It's the crystal's change of volume at a fixed number of sites. An atom's listed neighbours are only its nearest, and may leave out bonds that are over about a tenth longer. A charged defect's values depend on where its electrons go, and have the Fermi level tied to the valence band's top unless they name the conduction band. Where a strain splits either edge, dipoles and slopes take its mean, while the series takes the highest valence state and the lowest conduction one. Under biaxial strain the crystal is a film on the named plane with a free face, and under uniaxial stress a bar along the named direction with free sides, both by linear elasticity. The values hold only for the printed form and its copies under the host's symmetry. Any form on an unlike site or along an unlike bond wasn't strained, though it can lie close in energy and have slopes of the other sign.", "notes": [], "host_crystal": {"space_group": "P2/m", "a_b_c_Å": {"HSE06": [5.751, 3.292, 8.862], "DD-r²SCAN": [5.718, 3.272, 8.774], "r²SCAN": [5.758, 3.296, 8.828]}, "β_in_HSE06_degrees": 103.1, "volume_per_atom_Å3": {"HSE06": 11.67, "DD-r²SCAN": 11.42, "r²SCAN": 11.65}, "bulk_modulus_GPa": {"HSE06": 171, "DD-r²SCAN": 189, "r²SCAN": 176}, "elastic_constants_in_HSE06_GPa": {"C11": 278, "C12": 146, "C13": 133, "C15": 8, "C22": 283, "C23": 132, "C25": -10, "C33": 206, "C35": 2, "C44": 73, "C46": -11, "C55": 71, "C66": 66}, "band_gap_eV": {"HSE06": 3.03, "DD-r²SCAN": 4.2, "r²SCAN": 1.79}, "gap_under_pressure_meV_per_GPa": {"HSE06": 23.1, "DD-r²SCAN": 23.0, "r²SCAN": 19.7}, "dipole_to_add_per_unit_charge_for_the_conduction_band_in_HSE06_eV": [6.1, 8.3, 1.0, 0.0, 0.0, 0.0]}, "states": [{"charge": 1, "net_spin_μB": 0, "structure_in_HSE06": {"point_group_within_0.1_Å": "2/m", "in_words": "One Sn has 6 O at 2.07 to 2.12 Å, and lies on a site of In, which in the perfect crystal has 6 neighbours at a mean 2.19 Å.", "nearest_atoms_Å": ["Sn 0.00 0.00 0.00", "O -0.93 -1.56 -0.99", "O 0.93 1.56 0.99", "O 0.93 -1.56 1.00", "O -0.93 1.56 -1.00", "O 1.81 0.00 -1.10", "O -1.81 0.00 1.10"]}, "Bader_charges_and_volumes_in_HSE06": "Sn +2.55 e and 10.1 Å³; the perfect host's Ga +1.99 e and 8.0 Å³; the perfect host's In +1.98 e and 11.6 Å³; the perfect host's O -1.33 e and 13.1 Å³; the perfect host's Zn +1.35 e and 9.8 Å³", "elastic_dipole_eV": {"HSE06": [-2.3, -4.0, 4.0, 0.0, 0.1, 0.0], "DD-r²SCAN": [-2.4, -4.1, 3.8, 0.0, 0.1, 0.0], "r²SCAN": [-1.7, -3.3, 4.5, 0.0, -0.2, 0.0]}, "relaxation_volume_Å3": {"HSE06": 0.5, "DD-r²SCAN": 0.2, "r²SCAN": 0.8}, "relaxation_volume_with_the_Fermi_level_at_the_conduction_band_Å3": {"HSE06": 4.2, "DD-r²SCAN": 3.9, "r²SCAN": 3.9}, "slopes_of_the_formation_energy": {"meV_per_%_of_biaxial_strain": {"(0 0 1)": {"HSE06": 115, "DD-r²SCAN": 112, "r²SCAN": 105}}, "meV_per_%_of_strain_under_uniaxial_stress": {"[1 0 0]": {"HSE06": 28, "DD-r²SCAN": 25, "r²SCAN": 24}}}}], "agreement_of_the_methods": "Each of the defect's volumes and slopes has 3 methods. Of the 4 that aren't close to zero, they agree on every sign, and their range is a median 12% of the largest size.", "series_in_HSE06": {"hydrostatic_pressure": {"volume_change_%": [-1.5, 0.0, 1.5], "pressure_GPa": [2.68, 0.0, -2.45], "band_gap_eV": [3.092, 3.032, 2.974], "charge_+1": {"change_in_formation_energy_meV": [9, 0, -9], "the_same_at_the_conduction_band_meV": [69, 0, -68], "mean_distance_from_Sn_to_its_6_nearest_O_Å": [2.081, 2.088, 2.095]}}, "biaxial_strain_on_(0 0 1)": {"strain_%": [-2.0, -1.0, 0.0, 1.0, 2.0], "stress_GPa": [-5.47, -2.64, 0.0, 2.47, 4.77], "volume_change_per_unit_strain": 0.71, "band_gap_eV": [3.303, 3.166, 3.032, 2.904, 2.783], "rise_of_the_valence_top_beyond_its_mean_slope_meV": [0, 0, 0, -1, -5], "charge_+1": {"change_in_formation_energy_meV": [-214, -113, 0, 119, 238], "the_same_at_the_conduction_band_meV": [57, 21, 0, -10, -11], "mean_distance_from_Sn_to_its_6_nearest_O_Å": [2.073, 2.08, 2.088, 2.096, 2.103]}}, "uniaxial_stress_along_[1 0 0]": {"strain_%": [-1.0, 0.0, 1.0], "stress_GPa": [-1.73, 0.0, 1.7], "volume_change_per_unit_strain": 0.24, "band_gap_eV": [3.063, 3.032, 3.002], "charge_+1": {"change_in_formation_energy_meV": [-28, 0, 30], "the_same_at_the_conduction_band_meV": [3, 0, 0], "mean_distance_from_Sn_to_its_6_nearest_O_Å": [2.085, 2.088, 2.091]}}}, "run_times": ["HSE06 relaxation and search for lower states of the perfect supercell, in the DFT code (168 atoms): 39 s on one H100.", "HSE06 relaxation and search for lower states, in the DFT code (168 atoms): 32 s on one H200.", "HSE06 relaxations and searches for lower states under strain of the perfect supercell, in the DFT code, 3 runs (168 atoms): 62 to 110 s each on one H200.", "HSE06 relaxations and searches for lower states under strain, in the DFT code (168 atoms): 192 s on one H200.", "DD-r²SCAN relaxation and search for lower states of the perfect supercell, in the DFT code (168 atoms): 48 s on one H200.", "DD-r²SCAN relaxation and search for lower states, in the DFT code (168 atoms): 45 s on one H200.", "r²SCAN relaxation and search for lower states of the perfect supercell, in the DFT code (168 atoms): 88 s on 16 vCPUs (AMD EPYC).", "r²SCAN relaxation and search for lower states, in the DFT code (168 atoms): 83 s on 16 vCPUs (AMD EPYC)."]}